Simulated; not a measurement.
{"formula": "RhTi5S10", "space_group": "P-1", "property": "magnetic ground state among collinear orders", "method": {"name": "r²SCAN", "program": "dft", "known_error": "On metals with no moment on V to Ni or in an f shell in our tests, it told rightly whether a magnet has a net moment or is an antiferromagnet in 4 of 7, gave moments to 7 of 18 that have no magnetic order, and made weak magnets' moments several times too large. Its competing phases and elements may have used any of our builds. Put on one zero, their energies agreed within 0.13 meV per atom in nine of ten, but about one magnetic run in fifty ended in another state."}, "values": {"magnetic_order": "none", "kind_of_order_is_decided_in_this_method": true, "net_moment_μB_per_formula_unit": 0.0}, "structure": {"cell": {"a": 5.913, "b": 6.685, "c": 8.191, "alpha": 106.25, "beta": 110.89, "gamma": 90.17}, "sites": [["Rh", "1a", 0, 0, 0], ["Ti", "1e", 0.5, 0.5, 0], ["Ti", "2i", 0.1027, 0.6933, 0.2117], ["Ti", "2i", 0.308, 0.1039, 0.6037], ["S", "2i", 0.0151, 0.9552, 0.6999], ["S", "2i", 0.1879, 0.4497, 0.6996], ["S", "2i", 0.2136, 0.3458, 0.0976], ["S", "2i", 0.378, 0.8456, 0.0986], ["S", "2i", 0.4184, 0.7528, 0.504]], "relaxed_in": "r²SCAN", "starting_structure": "a guess, made by putting other elements into another crystal's structure, and relaxing or resizing it with learned potentials"}, "ground_state": {"method": "r²SCAN", "program": "dft", "energy_above_hull_meV_per_atom": 0}, "notes_on_the_results": {"notes": ["No lower state came from starting with parallel or opposed spins."]}}